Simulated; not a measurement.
{"film": "amorphous In–Ga–Zn oxide (In:Ga:Zn = 5:1:6)", "defect": "one F in place of an O", "method": "Plane-wave PAW DFT in our DFT code, at the one k-point (¼, ¼, ¼) and at the film's own fixed lattice. r²SCAN found the structures, with the middle of a smooth cutoff at 330 eV in the searches and then at 540 eV. HSE06, DD-PBE0 and HISS are single points at those structures, at 510 eV. DD-PBE0 has 1/ε∞ = 0.256 of exact exchange, by the film's calculated ε∞, and HISS is a double range-separated hybrid. An even number of electrons was relaxed without spin, and then tested for a lower magnetic state in r²SCAN, but not in the hybrids. \"HSE06, relaxed\" is no single point, but has each structure converged again in HSE06. At each charge DFT relaxed starting structures about the site. Where a first round of those gave a form of the wanted sort, with an even number of electrons, a learned potential proposed more. The lowest form of that sort was taken, which needn't be the lowest in the cell. Where hops were searched, it then settled, step by step, into any lower minimum that it reaches with its charge kept, either over less than 0.2 eV or, if that minimum is no hop away, by a way no higher than its lowest hop. The film wasn't annealed about it. At +1 it's the ion F⁻ at the chosen O's site, or within 2.5 Å of it. At −1, r²SCAN searched for a form that traps two further electrons on metals, of which one lies within 4.2 Å of that site or of the ion. Where there is none, or the level (+1/−1) lies over the conduction edge, it's a shallow donor as far as this search shows, and any such trap is at most metastable. Its starts had the ion at or beside its site, so that form and level are for an ion that has had no time to diffuse away. Parting into a neutral vacancy and a distant ion is often lower, and is estimated apart, where both were calculated. That adds the vacancy's formation energy to that of the added ion that is its cell's lowest in r²SCAN, with no interaction or barrier. Charge 0 wasn't searched, since all three traps of one electron that we tested gave it to the band in a larger cell. A hop moves the defect by over 1.5 Å, or changes which anions are bonded to each other. It keeps its charge all the way, and in r²SCAN has a barrier back of at least 0.15 eV. Ways on which the charge leaves for a band weren't aimed at, and don't count. A move of under 2.5 Å counts only if the ion both loses a metal and gains one. Changing places with an O was hardly searched. A hop may only cross the void that it's in, and leaving that can take several times as much, so the lowest doesn't show how mobile it is. Its hops were aimed at places between the film's atoms. Most leave its own site vacant, though an O may move in. Those by way of a second vacancy, which may be far lower, weren't searched. A hop's barrier is r²SCAN's highest saddle over the start, with no zero-point energy or correction for images. Where it has several, those within 0.1 eV of that one were tested too, and some lower ones, as where its prefactor is large. Its rate adds the waiting time over any of them that lengthens the wait by a quarter or more in some method. An untested one may still be the slowest. A rate is along that one way, and counts no time in any minimum but the start. A hop's end may fall further. A single hop may be undone, so these aren't the activation energies of diffusion. Rates are from harmonic transition-state theory with quantum modes and no thermal expansion, times Skodje and Truhlar's tunnelling factor for a parabolic barrier. A prefactor is one saddle's rate divided by exp(−barrier/kT), so it includes the zero-point energy, which the barrier leaves out. Every method's rate has r²SCAN's prefactor, in which any other mode within 15 cm⁻¹ of zero counts as 15. A hop is a site's lowest of its sort in r²SCAN, even where the defect would sooner ionise. A site has no value where none of that sort was converged, and may have none where its search suggests a lower one, so those that have one needn't be typical. Nor has it one in a method in which the hop is shallow, with a filled level at its start or a counted saddle over the conduction edge or within 0.3 eV of it. Of a site's hops that end with the same sort of bonds among anions, only the lowest counts, and none does where a lower way was left unjoined. Two sites that lead to one form and hop count once. Each quantity is over the sites that have it in all the methods shown, if there are at least four, and a method that lacks over a fifth of its sites isn't shown. Any groups are by the metals about the defect's anion at the start.", "film's_making": "The film is modelled by 7 cubic, periodic and stoichiometric cells of 162 atoms, with no surface and no hydrogen of their own. A learned potential cooled each from a melt, at 10 K/ps from 1,900 to 700 K, at no pressure. 1 more of this film's cells was dropped for beginning to crystallise. r²SCAN relaxed the cells to zero pressure, though a cube keeps a shear stress of about 1 GPa, and aged them: it put a vacancy (neutral, and +2) or a proton at each O, or a hydride beside each metal atom, relaxed, undid that and relaxed again, and kept any form that was over 0.04 eV lower with no O–O or metal–metal bond. A wider search can still find lower ones. A sputtered or ALD film isn't made so, and its structure may differ.", "known_errors": {"hops": "At 14 sites of seven such defects in two compositions, r²SCAN's search was repeated with about twice the starts and paths. Two, of F and Cl in an O's place, found lower starts and hadn't ended. Of the others' 14 lowest barriers, eight stayed within 0.05 eV, and six fell, by 3 to 23%, so a lower hop is often missed. Converged again in cells four times as large, in r²SCAN at the lower cutoff, 13 barriers moved by 0.06 eV (root mean square; 4% of their mean), and one of them by about 20%. Another, which moves 26 atoms, didn't converge there. At the same structures, 94 r²SCAN barriers, none of them O₂'s, differed in VASP by 0.05 eV (root mean square; 4% of their mean), and the oxide ion's by 9%. Against the RPA at the same structures, 131 barriers of F, Cl, N₂ and the oxide ion differed by 8% in r²SCAN, 4% in HSE06, 5% in DD-PBE0 and 14% in HISS (root mean squares, over their mean of 1.3 eV). These defects' prefactors weren't tested, and nor was the harmonic approximation."}, "lab_check": {"hops": "We know of no measured barrier or rate that is surely this defect's, so these values are unchecked."}, "density_g/cm³": 6.14, "sites": "14 in 7 cells, each an O that was chosen at random, apart from its cell's others", "sites_at_which_a_hop_was_found,_by_charge": {"+1": 14}, "the barrier of the lowest hop found at charge +1 (F moves to another place), in eV": {"sites": 13, "mean": {"r²SCAN": 1.68, "HSE06": 1.73, "DD-PBE0": 1.74, "HISS": 1.78, "HSE06, relaxed": 1.73}, "standard_deviation": {"r²SCAN": 0.54, "HSE06": 0.56, "DD-PBE0": 0.57, "HISS": 0.63, "HSE06, relaxed": 0.57}, "least": {"r²SCAN": 0.8, "HSE06": 0.81, "DD-PBE0": 0.81, "HISS": 0.78, "HSE06, relaxed": 0.79}, "most": {"r²SCAN": 2.6, "HSE06": 2.7, "DD-PBE0": 2.71, "HISS": 2.87, "HSE06, relaxed": 2.71}}, "log10 of the rate per second of the lowest hop found at charge +1 (F moves to another place), at 100 °C": {"sites": 13, "mean": {"r²SCAN": -10.2, "HSE06": -10.9, "DD-PBE0": -10.9, "HISS": -11.6, "HSE06, relaxed": -10.9}, "standard_deviation": {"r²SCAN": 7.5, "HSE06": 7.7, "DD-PBE0": 7.7, "HISS": 8.5, "HSE06, relaxed": 7.7}}, "log10 of the rate per second of the lowest hop found at charge +1 (F moves to another place), at 250 °C": {"sites": 13, "mean": {"r²SCAN": -3.6, "HSE06": -4.1, "DD-PBE0": -4.2, "HISS": -4.6, "HSE06, relaxed": -4.1}, "standard_deviation": {"r²SCAN": 5.4, "HSE06": 5.5, "DD-PBE0": 5.5, "HISS": 6.1, "HSE06, relaxed": 5.6}}, "log10 of the rate per second of the lowest hop found at charge +1 (F moves to another place), at 400 °C": {"sites": 13, "mean": {"r²SCAN": 0.0, "HSE06": -0.4, "DD-PBE0": -0.4, "HISS": -0.8, "HSE06, relaxed": -0.4}, "standard_deviation": {"r²SCAN": 4.3, "HSE06": 4.3, "DD-PBE0": 4.3, "HISS": 4.7, "HSE06, relaxed": 4.4}}}